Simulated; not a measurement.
{"material": "P-3m1 Ac₂O₃(0001) on P-3m1 CaMg₂Sb₂(0001)", "family": "junctions of semiconductors and insulators", "design": {"substrate": "CaMg2Sb2", "film": "Ac2O3", "fit": 1}, "method": "One abrupt interface between two stoichiometric slabs in vacuum, at 0 K, with the film strained to the substrate. Indices are on the axes of each space group's standard setting. Each crystal was relaxed beforehand in r²SCAN+rVV10 in VASP. The learned potential PET-MAD ranked its faces and endings, and with D3 chose the arrangement, and but for magnetic metals and some other magnets set the film's thinning and inner displacements and each slab's far face, which DFT holds as they are. r²SCAN+rVV10 in our DFT code (PAW, 480 eV, dipole correction) relaxed up to 6 Å on each side of the interface, and the same atoms of each slab alone, for up to three pairs of endings. The values are those of the pair with the highest work of separation less the cost of its two cuts, which is the potential's less what the bare slabs gain in DFT. Band edges are those of the unstrained bulk crystals in HSE06, plus any spin–orbit shift from r²SCAN in VASP, lined up by the atoms' potentials in each slab's middle, and followed to the interface along any field there.", "check_against_measurements": {"summary": "The valence offsets were compared with published measurements on 103 pairs, whatever face was measured, and the conduction offsets on 40, many of them derived from measured gaps. They were 0.91 and 0.93 eV off (root mean square). Half of the valence offsets were within 0.38 eV, but 19 missed by over 1 eV, and the worst by 3.9 eV. Sorted afterwards, those with a face that is said to be made neutral by a partly filled plane, or with a warning of a field, did no better than predicting no change, and those with a gap of over 6 eV were about 1.2 eV off. The work and the dipole are unchecked. About a fifth of the library was added after this comparison: most of its magnets, ordered alloys and semimetals, every crystal of over 24 atoms, and those with Pr, Nd or a noble gas.", "properties": {"valence offset": {"bar": "missed, with a mean error in a change of 0.92 eV, against a bar of 0.35 and 1.76 for predicting no change", "least_change_taken_as_resolved": "0.95 eV"}, "conduction offset": {"bar": "missed, with a mean error in a change of 0.70 eV, against a bar of 0.35 and 1.42 for predicting no change", "least_change_taken_as_resolved": "0.95 eV"}}}, "warnings": ["Nothing tests how far the two crystals would react in time, or whether this interface could be grown. Other faces, endings or oxygen contents can give very different values."], "substrate": {"formula": "CaMg2Sb2", "space_group": "P-3m1", "lattice_lengths_A": [4.652, 4.652, 7.538], "face": "(0001)", "cells_in_the_ending": 1, "outer_planes_before_relaxing": "Mg, Sb at 0.9 Å, Ca at 2.8 Å", "on_the_relaxed_bare_face": "each element's outermost atom lies at a depth of 0.0 Å for Mg, 0.6 Å for Sb and 2.6 Å for Ca", "hse06_gap_eV": 1.17, "r2scan_rvv10_gap_without_spin_orbit_coupling_eV": 1.15, "spin_orbit_coupling_included": true, "bare_ionisation_energy_eV": 3.88, "bare_electron_affinity_eV": 2.71}, "film": {"formula": "Ac2O3", "space_group": "P-3m1", "lattice_lengths_A": [4.085, 4.085, 6.266], "face": "(0001)", "cells_in_the_ending": 1, "outer_planes_before_relaxing": "O, Ac at 0.7 Å, O at 2.2 Å", "on_the_relaxed_bare_face": "each element's outermost atom lies at a depth of 0.0 Å for O and 0.6 Å for Ac", "note": "The lattice lengths are the unstrained crystal's, and the bare levels the strained film's.", "hse06_gap_eV": 4.88, "r2scan_rvv10_gap_without_spin_orbit_coupling_eV": 4.04, "spin_orbit_coupling_included": true, "bare_ionisation_energy_eV": 5.96, "bare_electron_affinity_eV": 1.08}, "fit": "4 cells of Ac₂O₃(0001) on 3 of CaMg₂Sb₂(0001), with [2-1-10] along [1-100], in 56.2 Å² and 105 atoms; the film is strained by −1.4% and −1.4% in the plane and +1.8% along its normal", "values": {"valence_offset_eV": -2.99, "conduction_offset_eV": 0.72, "work_of_separation_J_per_m2": 1.0, "shortest_distance_across_A": 2.01, "interface_dipole_eV": -0.91, "alignment": "straddling (type I), with the lower conduction edge in CaMg₂Sb₂ and the higher valence edge in CaMg₂Sb₂"}, "standard_errors": {}, "definitions": {"valence_offset_eV": "The film's valence edge less the substrate's.", "conduction_offset_eV": "The film's conduction edge less the substrate's.", "work_of_separation_J_per_m2": "The energy to part the interface into two relaxed slabs, with the film still strained.", "shortest_distance_across_A": "The shortest distance between an atom of the substrate and one of the film.", "interface_dipole_eV": "How far joining raises the film's levels against the substrate's, from where a common vacuum level puts them."}, "search": ["the learned potential PET-MAD, with D3's dispersion, relaxed 32 placings, and has a work of separation of 1.30 J/m² for this one", "CaMg₂Sb₂ ends, before relaxing and in one cell of its face, in Mg, Sb at 0.9 Å, Ca at 2.8 Å", "Ac₂O₃ ends, before relaxing and in one cell of its face, in O, Ac at 0.7 Å, O at 2.2 Å"], "other_endings": [], "bonding": "shortest distance across 2.01 Å (O–Mg, the film's atom first); contacts within 1.17 times their covalent radii and 0.7 Å of both atoms' shortest: O–Mg 5.3 per nm² at 2.01 Å, Ac–Sb 5.3 per nm² at 3.61 Å", "structure": {"cell_A": [[0.0, 8.057, 0.0], [-6.978, -4.029, 0.0], [0.0, 0.0, 53.76]], "symbols": "Mg Sb Ca Sb Mg Mg Sb Ca Sb Mg Mg Sb Ca Sb Mg Mg Sb Ca Sb Mg Mg Sb Ca Sb Mg Mg Sb Ca Sb Mg Mg Sb Ca Sb Mg Mg Sb Ca Sb Mg Mg Sb Ca Sb Mg O Ac O Ac O O Ac O Ac O O Ac O Ac O O Ac O Ac O O Ac O Ac O O Ac O Ac O O Ac O Ac O O Ac O Ac O O Ac O Ac O O Ac O Ac O O Ac O Ac O O Ac O Ac O", "substrate_atoms": 45, "positions_from_the_learned_potential_A": [[-2.33, 1.35, 7.26], [-4.65, 2.69, 7.85], [-4.65, 0.0, 9.81], [-2.33, 1.34, 11.63], [-4.65, 2.69, 12.56], [-2.33, 1.34, 14.54], [-4.65, 2.69, 15.47], [-4.65, 0.0, 17.32], [-2.33, 1.34, 19.17], [-4.65, 2.69, 20.1], [-2.33, 1.34, 22.08], [-4.67, 2.68, 23.02], [-4.65, -0.0, 24.85], [-2.4, 1.57, 26.72], [-5.0, 2.64, 27.5], [-4.65, -2.68, 7.26], [-0.0, 2.69, 7.85], [-6.97, 4.03, 9.81], [-4.65, -2.69, 11.63], [0.0, 2.69, 12.56], [-4.65, -2.69, 14.54], [0.0, 2.69, 15.47], [0.0, 0.0, 17.32], [-4.65, -2.69, 19.17], [0.0, 2.69, 20.1], [-4.65, -2.69, 22.08], [-6.97, -1.35, 23.02], [-0.0, -0.0, 24.78], [-4.43, 5.3, 26.73], [-6.78, -1.61, 27.5], [-0.0, 5.38, 7.26], [-2.33, -1.34, 7.85], [-2.32, 4.03, 9.81], [-6.98, 1.34, 11.63], [-2.33, 6.71, 12.56], [-6.98, 1.34, 14.54], [-2.33, 6.71, 15.47], [-2.33, 4.03, 17.32], [-6.98, 1.34, 19.17], [-2.33, 6.71, 20.1], [-6.98, 1.34, 22.08], [-2.33, -1.33, 23.02], [-2.33, 4.03, 24.72], [-0.18, 5.2, 26.72], [-2.2, -1.03, 27.5], [-3.48, 2.02, 46.5], [-2.32, 0.01, 45.95], [-4.65, 0.01, 44.36], [-3.49, 2.01, 42.88], [-2.32, -0.0, 42.16], [-3.48, 2.01, 40.39], [-2.32, 0.0, 39.67], [-4.64, -0.0, 38.11], [-3.49, 2.01, 36.55], [-2.32, -0.0, 35.83], [-3.43, 2.02, 34.02], [-2.3, -0.04, 33.35], [-4.65, 0.0, 31.59], [-3.15, 1.78, 30.14], [-2.27, -0.57, 29.48], [-3.48, -2.01, 46.5], [-2.32, 4.04, 45.95], [-4.65, 4.04, 44.36], [-3.49, 6.04, 42.88], [-2.32, 4.03, 42.16], [-3.48, 6.04, 40.39], [-2.32, 4.03, 39.67], [-4.64, 4.03, 38.11], [-3.49, 6.04, 36.55], [-2.32, 4.03, 35.83], [-3.5, 5.99, 34.01], [-2.32, 4.02, 33.23], [-4.99, 4.26, 31.85], [-3.87, -2.18, 30.14], [-2.33, 4.03, 30.51], [-6.97, 0.0, 46.5], [-5.81, -2.01, 45.95], [-1.16, 2.02, 44.36], [-6.97, -0.0, 42.88], [-5.81, -2.01, 42.16], [-6.97, -0.0, 40.39], [-5.81, -2.01, 39.67], [-1.16, 2.01, 38.11], [-6.97, -0.0, 36.55], [-5.81, -2.02, 35.83], [-0.03, 4.07, 34.02], [-5.87, -2.02, 33.35], [-1.19, 1.62, 31.86], [-6.95, 0.42, 30.13], [-6.35, -1.77, 29.48], [-6.97, -4.02, 46.5], [-5.81, 2.02, 45.95], [-1.16, 6.05, 44.36], [-6.97, 4.02, 42.88], [-5.81, 2.01, 42.16], [-6.97, 4.03, 40.39], [-5.81, 2.01, 39.67], [-1.16, 6.04, 38.11], [-6.97, 4.03, 36.55], [-5.81, 2.01, 35.83], [-6.97, 4.03, 34.16], [-5.79, 2.06, 33.35], [-0.8, 6.22, 31.86], [-0.0, 0.0, 30.24], [-5.36, 2.35, 29.48]], "relaxed_positions_A": [[-2.33, 1.35, 7.26], [-4.65, 2.69, 7.85], [-4.65, 0.0, 9.81], [-2.33, 1.34, 11.63], [-4.65, 2.69, 12.56], [-2.33, 1.34, 14.54], [-4.65, 2.69, 15.47], [-4.65, 0.0, 17.32], [-2.33, 1.34, 19.17], [-4.65, 2.69, 20.1], [-2.33, 1.34, 22.08], [-4.66, 2.68, 23.0], [-4.65, -0.0, 24.88], [-2.37, 1.54, 26.72], [-4.94, 2.63, 27.53], [-4.65, -2.68, 7.26], [-0.0, 2.69, 7.85], [-6.97, 4.03, 9.81], [-4.65, -2.69, 11.63], [0.0, 2.69, 12.56], [-4.65, -2.69, 14.54], [0.0, 2.69, 15.47], [0.0, 0.0, 17.32], [-4.65, -2.69, 19.17], [0.0, 2.69, 20.1], [-4.65, -2.69, 22.08], [-6.96, -1.35, 23.0], [0.0, -0.0, 24.84], [-4.46, 5.31, 26.72], [-6.79, -1.56, 27.53], [-0.0, 5.38, 7.26], [-2.33, -1.34, 7.85], [-2.32, 4.03, 9.81], [-6.98, 1.34, 11.63], [-2.33, 6.71, 12.56], [-6.98, 1.34, 14.54], [-2.33, 6.71, 15.47], [-2.33, 4.03, 17.32], [-6.98, 1.34, 19.17], [-2.33, 6.71, 20.1], [-6.98, 1.34, 22.08], [-2.32, -1.33, 23.0], [-2.33, 4.03, 24.76], [-0.15, 5.24, 26.72], [-2.23, -1.07, 27.54], [-3.48, 2.02, 46.68], [-2.32, 0.01, 46.12], [-4.65, 0.01, 44.53], [-3.49, 2.01, 43.05], [-2.32, 0.0, 42.33], [-3.48, 2.02, 40.56], [-2.32, 0.0, 39.85], [-4.64, 0.0, 38.28], [-3.49, 2.01, 36.72], [-2.32, 0.0, 36.0], [-3.43, 2.03, 34.13], [-2.29, -0.05, 33.49], [-4.65, -0.0, 31.62], [-3.16, 1.78, 30.24], [-2.28, -0.57, 29.48], [-3.48, -2.01, 46.68], [-2.32, 4.04, 46.12], [-4.65, 4.04, 44.53], [-3.49, 6.04, 43.05], [-2.32, 4.03, 42.33], [-3.48, 6.04, 40.56], [-2.32, 4.03, 39.85], [-4.64, 4.03, 38.28], [-3.49, 6.04, 36.72], [-2.32, 4.03, 36.0], [-3.5, 5.99, 34.13], [-2.32, 4.03, 33.36], [-4.99, 4.24, 31.94], [-3.86, -2.18, 30.24], [-2.33, 4.03, 30.52], [-6.97, 0.01, 46.68], [-5.81, -2.01, 46.12], [-1.16, 2.02, 44.53], [-6.98, -0.0, 43.05], [-5.81, -2.01, 42.33], [-6.97, 0.0, 40.56], [-5.81, -2.01, 39.85], [-1.16, 2.02, 38.28], [-6.98, -0.0, 36.72], [-5.81, -2.01, 36.0], [-0.04, 4.07, 34.13], [-5.87, -2.02, 33.49], [-1.18, 1.62, 31.94], [-6.94, 0.41, 30.24], [-6.33, -1.76, 29.48], [-6.97, -4.02, 46.68], [-5.81, 2.02, 46.12], [-1.16, 6.05, 44.53], [-6.98, 4.03, 43.05], [-5.81, 2.02, 42.33], [-6.97, 4.03, 40.56], [-5.81, 2.02, 39.85], [-1.16, 6.04, 38.28], [-6.98, 4.03, 36.72], [-5.81, 2.01, 36.0], [-6.98, 4.03, 34.29], [-5.79, 2.07, 33.49], [-0.81, 6.23, 31.94], [0.0, 0.0, 30.32], [-5.34, 2.34, 29.48]], "largest_force_eV_per_A": 0.064}, "run_times": ["structure search with the learned potential PET-MAD and D3 (105 atoms): 141 s on 16 vCPUs (AMD EPYC).", "r²SCAN+rVV10 potentials and edges of a bulk crystal in our DFT code (5 atoms): 6 s on 16 vCPUs (Intel Xeon).", "HSE06 band edges of a bulk crystal in our DFT code (5 atoms): 7 s on 16 vCPUs (AMD EPYC).", "r²SCAN+rVV10 potentials and edges of a bulk crystal in our DFT code (5 atoms): 3 s on 16 vCPUs (AMD EPYC).", "HSE06 band edges of a bulk crystal in our DFT code (5 atoms): 62 s on 16 vCPUs (AMD EPYC).", "r²SCAN+rVV10 relaxation of a slab in our DFT code, 2 runs (60 to 105 atoms): 408 to 2,539 s each on 16 vCPUs (Intel Xeon).", "r²SCAN+rVV10 single point of a slab in our DFT code, 2 runs (60 to 105 atoms): 199 to 599 s each on 16 vCPUs (AMD EPYC, Intel Xeon).", "r²SCAN+rVV10 relaxation of a slab in our DFT code (45 atoms): 25 s on 16 vCPUs (Intel Xeon).", "r²SCAN+rVV10 single point of a slab in our DFT code (45 atoms): 83 s on 16 vCPUs (Intel Xeon)."]}